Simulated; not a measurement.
{"formula": "Ba2GdInS5", "space_group": "Cmc2_1", "property": "Bader charges", "method": {"name": "r²SCAN+rVV10, with Bader's analysis of the density", "program": "our DFT code", "known_error": "In our tests on over 100 crystals, our DFT code's and VASP's mean charges of an element differed by 0.01 e in the median, and by about 0.3 e at most, in perchlorates, where our DFT code's match a calculation with all the electrons."}, "notes": ["Sites are numbered by element in the order of the structure's list, and are given only where an element's atoms differ by 0.05 e or more.", "A Bader charge is not an oxidation state: in a salt it's usually smaller, and in an alloy it also counts how the atoms share the space.", "Our own script averages the atoms' charges, and gives any maximum of the density on a bond between two like atoms of a non-metal or metalloid to those atoms.", "The remaining notes are on the crystal's structure and ground state.", "The gap in r²SCAN+rVV10 is typically 20 to 30% too narrow, by our tests.", "r²SCAN+rVV10 can choose the wrong magnetic order, or give one to a crystal that really has none."], "structure": {"cell": {"a": 4.141, "b": 18.016, "c": 12.88}, "sites": [["Ba", "4a", 0, 0.1145, 0], ["Ba", "4a", 0, 0.1336, 0.3705], ["Gd", "4a", 0, 0.2121, 0.6651], ["In", "4a", 0, 0.4521, 0.2412], ["S", "4a", 0, 0.0497, 0.6329], ["S", "4a", 0, 0.2892, 0.0259], ["S", "4a", 0, 0.3163, 0.3105], ["S", "4a", 0, 0.359, 0.6823], ["S", "4a", 0, 0.4942, 0.912]], "relaxed_in": "r²SCAN+rVV10", "starting_structure": "a guess, made by putting other elements into a known structure and scaling its cell"}, "values": {"mean_charges_e": {"Ba": 1.49, "Gd": 1.91, "In": 1.3, "S": -1.24}, "charges_of_unlike_sites_e": {"S1": -1.04, "S2": -1.34, "S3": -1.29, "S4": -1.36, "S5": -1.15}, "mean_basin_volumes_Å3": {"Ba": 26.0, "Gd": 16.9, "In": 18.0, "S": 30.7}}, "ground_state": {"method": "r²SCAN+rVV10", "program": "our DFT code", "energy_above_hull_meV_per_atom": 6, "magnetic_order": "antiferromagnetic"}, "run_times": {"this_property": ["Our DFT code, r²SCAN+rVV10 single point with Bader charges (36 atoms, 40 k-points, spin-polarised): 2.5 min on 16 vCPUs (Intel Xeon)."]}}